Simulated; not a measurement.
{"formula": "Lu2ZnO4", "space_group": "C2/m", "property": "effective masses", "method": {"name": "r²SCAN without spin–orbit coupling or phonons, as the bare bands' conductivity masses, averaged over each edge's carriers at 300 K", "program": "The DFT code and BoltzTraP2 26.3.1", "known_error": "In our tests against HSE06 with spin–orbit coupling, r²SCAN's mean masses were 8% off for the electrons of 12 semiconductors and 13% off for the holes of nine, which were mostly too light."}, "notes": ["A carrier's mass is the harmonic mean over directions.", "The distance to the next band is the least at one k-point, among the states within 0.1 eV of the edge.", "r²SCAN puts lutetium's filled 4f level too high, so it may form the valence top here or mix into it, where a real crystal's doesn't.", "The remaining notes are on the crystal's structure and ground state.", "The gap in r²SCAN is typically 20 to 30% too narrow, by our tests."], "caution": "The crystal's structure or ground state is in some doubt; see the notes after the results.", "structure": {"cell": {"a": 13.191, "b": 3.449, "c": 9.628, "beta": 121.97}, "sites": [["Lu", "4i", 0.1124, 0, 0.4523], ["Lu", "4i", 0.3426, 0, 0.1866], ["Zn", "4i", 0.3508, 0, 0.7909], ["O", "4i", 0.0823, 0, 0.654], ["O", "4i", 0.2536, 0, 0.3692], ["O", "4i", 0.3001, 0, 0.9357], ["O", "4i", 0.4573, 0, 0.721]], "relaxed_in": "r²SCAN", "starting_structure": "a guess, made by putting other elements into a structure that a learned potential had relaxed, and scaling its cell"}, "values": {"electron_mass_mₑ": 0.52, "electron_masses_by_direction_mₑ": {"at 19° from c": 0.5, "along b": 0.52, "at 19° from the normal to the bc plane": 0.55}, "electron_density_of_states_mass_mₑ": 0.51, "effective_density_of_conduction_states_at_300_K_per_cm3": 9.1e+18, "conduction_bottom_at": "Γ", "distance_to_the_next_conduction_band_eV": 1.88, "hole_mass_mₑ": 2.2, "hole_masses_by_direction_mₑ": {"at 3° from the normal to the bc plane": 1.2, "along b": 3.5, "at 3° from c": 3.9}, "hole_density_of_states_mass_mₑ": 2.3, "effective_density_of_valence_states_at_300_K_per_cm3": 8.7e+19, "valence_top_at": "Γ", "distance_to_the_next_valence_band_eV": 0.06}, "ground_state": {"method": "r²SCAN", "program": "dft", "energy_above_hull_meV_per_atom": 79, "magnetic_order": "none"}, "notes_on_the_results": {"notes": ["The remaining notes are on the crystal's structure and ground state.", "The crystal's relaxation moved far from the starting structure."]}, "run_times": {"this_property": ["r²SCAN single point with band energies, 5 runs (14 atoms, 54 k-points): from 7 s (bands at 85 k-points) to 18 s (bands at 271 k-points) on 16 vCPUs (AMD EPYC), summing to 58 s.", "BoltzTraP2, band interpolation and Boltzmann transport (14 atoms, 7 bands, 578 irreducible k-points): 13 s on 4 vCPUs (AMD EPYC).", "Together these used 16 vCPU-minutes."]}}